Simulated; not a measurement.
{"property": "segregation of a dopant, solute or vacancy to a planar fault", "host": "Si", "host_structure": "diamond-cubic", "fault": "extrinsic stacking fault on (1 1 1)", "guest": "Bi on a site of Si, neutral, with its carrier, as in a heavily doped crystal", "series": ["Guests on sites of Si at the extrinsic stacking fault on (1 1 1) in diamond-cubic Si"], "definition": "A segregation energy is that of the cell with the guest at a site, less that with it at the reference, 14.5 Å from the fault's middle. A negative one means that the fault binds the guest. The record is for this charge alone, which needn't be the stable one. The dopant's carrier stays in the cell, at 2.1×10²⁰ per cm³, so a shallow one stands for a heavily doped crystal, and not for a lone neutral dopant.", "method": "r²SCAN in VASP 6.6.1, with plane waves and PAW, in a fixed periodic cell of 240 sites, in which the faults lie 31 Å apart and the guest 13.3 Å from its images. The learned potential PET-MAD, which knows no charge, relaxed 24 starts, with the guest or its neighbours pushed off each site. r²SCAN relaxed every atom, from each ideal site, shaken and without symmetry. It took the PAW files Si and Bi_d, and our own optimiser moved the atoms. Any Bader charges are critic2's, on VASP's grid, and any moments are within the PAW spheres. The plane waves had a cutoff of 350 eV, with Gaussian smearing of 0.05 eV, and energies are taken to zero width. It was relaxed on 3×3×1 k-points, and its energy is on 5×5×2. Each final structure was run with and without spin, on the coarser mesh, unless it had closed shells and a gap of over 0.4 eV, and the lower state kept. HSE06 and PBEsol repeated the main sites as single points on r²SCAN's structures, at 350 and 350 eV. The structures were scaled by 0.999 for PBEsol, which brings the pure host to that functional's own volume. HSE06 began from r²SCAN's spin, at the one k-point (¼, ¼, ¼) and with a coarser grid for the orbitals, and its energies add r²SCAN's change from those to its own mesh and grid. There is no spin–orbit coupling, and no vibration or temperature. Neighbours are listed out to 2.87 Å, or to 1.22 times the nearest one's distance if that is more. The clean fault's and the perfect crystal's values are from smaller cells, with their own meshes and cutoffs.", "known_errors": "No segregation energy has been checked against a measurement. Wider or longer cells moved ten guests' energies by 0.003 eV (3%) on average, and at most by 0.019. A search with about three times the starts, and harder shakes, changed one of 32 cases drawn at random by over 0.01 eV: an interstitial H, by 0.08. None of those guests had a lone pair. Any checks and tests that are quoted were made in another program, our DFT code, on like cells. On 33 cases in semiconductors, the two programs' segregation energies differed on average by 0.005 eV (2%) in r²SCAN and 0.004 (2%) in HSE06, and at most by 0.04 of 1.5 eV.", "doubts": ["Some of these results are doubtful; see the notes after them."], "segregation_energy_on_the_site_nearest_the_fault's_middle_eV": {"r2SCAN": -0.011, "HSE06": -0.013, "PBEsol": -0.004}, "agreement": "A method is within 0.01 of zero, so the sign is unsure. They span 0.009, or 96% of their mean size.", "lowest_site_near_the_fault": {"height_ang": -4.34, "segregation_energy_eV": {"r2SCAN": -0.042, "HSE06": -0.036, "PBEsol": -0.04}}, "sites": [{"height_ang": -1.18, "segregation_energy_eV": {"r2SCAN": -0.011, "HSE06": -0.013, "PBEsol": -0.004}, "r2SCAN": {"without_the_guest": {"stacking": "cubic", "neighbours_ang": "4 Si at 2.355"}, "neighbours_ang": "1 Si at 2.625, 3 Si at 2.635", "move_off_the_site_ang": 0.01, "bader_charge_e": -0.2, "segregation_on_the_coarser_mesh_eV": -0.013}}, {"height_ang": -1.96, "segregation_energy_eV": {"r2SCAN": -0.036, "HSE06": -0.03, "PBEsol": -0.035}, "r2SCAN": {"without_the_guest": {"stacking": "hexagonal", "neighbours_ang": "3 Si at 2.356, 1 Si at 2.374"}, "neighbours_ang": "3 Si at 2.626, 1 Si at 2.640", "move_off_the_site_ang": 0.0, "bader_charge_e": -0.2, "segregation_on_the_coarser_mesh_eV": -0.054}}, {"height_ang": -4.34, "segregation_energy_eV": {"r2SCAN": -0.042, "HSE06": -0.036, "PBEsol": -0.04}, "r2SCAN": {"without_the_guest": {"stacking": "hexagonal", "neighbours_ang": "3 Si at 2.357, 1 Si at 2.374"}, "neighbours_ang": "3 Si at 2.627, 1 Si at 2.640", "move_off_the_site_ang": 0.0, "bader_charge_e": -0.2, "segregation_on_the_coarser_mesh_eV": -0.054}}, {"height_ang": -5.13, "segregation_energy_eV": {"r2SCAN": -0.038}, "r2SCAN": {"without_the_guest": {"stacking": "cubic", "neighbours_ang": "4 Si at 2.356"}, "neighbours_ang": "4 Si at 2.636", "move_off_the_site_ang": 0.0, "bader_charge_e": -0.2, "segregation_on_the_coarser_mesh_eV": -0.04}}, {"height_ang": -13.76, "segregation_energy_eV": {"r2SCAN": 0.0}, "r2SCAN": {"without_the_guest": {"stacking": "cubic", "neighbours_ang": "4 Si at 2.355"}, "neighbours_ang": "4 Si at 2.631", "move_off_the_site_ang": 0.0, "bader_charge_e": -0.2, "segregation_on_the_coarser_mesh_eV": 0.002}}, {"height_ang": 14.54, "role": "the reference", "stands_at_eV": 0.0, "r2SCAN": {"without_the_guest": {"stacking": "cubic", "neighbours_ang": "4 Si at 2.355"}, "neighbours_ang": "4 Si at 2.631", "move_off_the_site_ang": 0.0, "bader_charge_e": -0.2}}], "relaxation_volume_at_the_reference_from_the_cell's_pressure_r2SCAN_ang3": 13.4, "clean_fault_r2SCAN": {"energy_mJ_per_m2": 42.3, "expansion_along_the_normal_ang": 0.036, "volume_for_each_site_ang3": 20.15}, "perfect_crystal_r2SCAN": {"space_group": "Fd-3m (227)", "unstrained_cell_to_which_the_indices_refer": {"a_ang": 5.44, "b_ang": 5.44, "c_ang": 5.44, "alpha": 90.0, "beta": 90.0, "gamma": 90.0}, "bulk_modulus_at_fixed_shape_and_sites_GPa": 98, "unstrained_gap_on_its_own_denser_mesh_eV": 0.78}, "structures_r2SCAN": {"about": "The atoms are those nearest the guest, in Å from it, with z along the fault's normal.", "cell_ang": [[11.54, -6.663, 0.0], [0.0, 13.325, 0.0], [0.0, 0.0, 31.444]], "at_a_height_of_-1.18_ang": ["Bi 0.000 0.000 0.000", "Si 0.000 0.000 2.625", "Si -2.152 -1.243 -0.874", "Si 2.153 -1.243 -0.874", "Si 0.000 2.485 -0.874", "Si 1.960 3.380 0.014", "Si 3.908 0.007 0.014", "Si -1.947 -3.388 0.014", "Si 1.948 -3.388 0.014", "Si -3.908 0.007 0.014", "Si -1.960 3.380 0.014", "Si 1.961 1.132 3.195", "Si -1.961 1.132 3.195", "Si 0.000 -2.265 3.195", "Si 0.000 0.000 -3.920", "Si -1.955 -1.129 -3.212", "Si 1.955 -1.129 -3.212", "Si 0.000 2.258 -3.212"], "at_the_reference": ["Bi 0.000 0.000 0.000", "Si 2.147 1.240 -0.878", "Si 0.000 -2.479 -0.878", "Si -2.147 1.240 -0.877", "Si 0.000 0.000 2.633", "Si 1.946 3.387 0.009", "Si 3.906 -0.008 0.009", "Si -1.960 -3.379 0.009", "Si 1.960 -3.379 0.009", "Si -3.906 -0.008 0.009", "Si -1.946 3.387 0.009", "Si 1.947 1.125 -3.201", "Si 0.000 -2.248 -3.201", "Si -1.948 1.125 -3.201", "Si -1.962 -1.133 3.191", "Si 0.000 2.266 3.191", "Si 1.962 -1.133 3.191"]}, "notes_on_the_results": {"doubts": ["In HSE06 a structure had a closed gap at its one k-point."]}, "run_times": ["r²SCAN relaxation of the perfect crystal, in VASP (2 atoms): 40 s on 16 vCPUs (AMD EPYC).", "r²SCAN relaxation of a fault, with single points of it and of the perfect crystal, in VASP (20 atoms): 206 s on 32 vCPUs (AMD EPYC).", "a search of a guest's sites and forms on the learned potential PET-MAD (240 atoms): 94 s on 16 vCPUs (Intel Xeon).", "r²SCAN runs of the wide cell without a guest, in VASP, 2 runs (240 atoms): 3,677 to 6,379 s each on 32 vCPUs (AMD EPYC).", "r²SCAN relaxation and single point of a guest at one site, in VASP, 6 runs (240 atoms): 11,185 to 16,825 s each on 32 vCPUs (AMD EPYC, Intel Xeon).", "HSE06 single points on r²SCAN's structures, in VASP, 4 runs (240 atoms): 1,769 to 2,718 s each on 32 vCPUs (AMD EPYC, Intel Xeon).", "PBEsol search for the perfect crystal's volume, in VASP (2 atoms): 10 s on 16 vCPUs (Intel Xeon).", "PBEsol single points on r²SCAN's structures, in VASP, 4 runs (240 atoms): 5,364 to 7,236 s each on 32 vCPUs (AMD EPYC)."]}